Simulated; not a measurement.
{"property": "how strain changes a point defect's energies", "host": "zinc-blende ZnSe", "formula": "ZnSe", "defect": "N on a site of Se", "symbol": "N_Se", "method": "Plane-wave PAW DFT, in a supercell of 256 sites with one k-point away from Γ, Gaussian smearing of 0.01 eV and no symmetry, at 0 K and without vibrations, dispersion or spin–orbit coupling. Each charge starts from its own lowest site, structure and spin, which a search of many sites, rebonded shapes and random moves had found in r²SCAN and HSE06, without strain and with an older build. HSE06 relaxed the atoms to 0.005 eV/Å without strain, and to 0.01 at each strain of the series. DD-r²SCAN and r²SCAN each moved the atoms again, without strain. Each method has its own lattice and elastic constants, and its cutoff's middle is 510 eV in HSE06, 570 eV in DD-r²SCAN and 570 eV in r²SCAN. DD-r²SCAN is a dielectric-dependent global hybrid on r²SCAN, whose 15.6% of exact exchange is the inverse of r²SCAN's optical permittivity. G₀W₀ gives only the slope of the host's gap, on r²SCAN's orbitals and lattice and among 6×6×6 k-points. Each relaxed cell was searched for lower electronic states. A strained one starts from the unstrained structure and magnetic order, so another form may come lower under strain. Dipoles come from the stress less the perfect supercell's, averaged over the defect's own symmetry. Charged formation energies have Kumagai and Oba's correction, with r²SCAN's static permittivity and its slope in the strain. Their dipoles take the band edge's own slope, in place of the program's estimated offset.", "known_error": "Against measurements, and as a share of their mean size, HSE06 missed the volumes of 12 dopants in Si, Ge, GaAs and diamond by 20% on average, the pressure shifts of 16 levels in Si, Ge, GaAs and InP by 19%, and the traceless dipoles of 6 defects in Si and diamond by 26%, with every clear sign right. Most of those levels' shifts are largely the band's own. No other host was checked, and so no oxide or nitride.", "definitions": "Strain and stress are positive in tension. The conventional cell's a lies along x and its b in the plane of x and y, and tensors are listed as xx, yy, zz, yz, xz and xy. The elastic dipole is minus the formation energy's slope in the strain, with the atoms' chemical potentials fixed. The relaxation volume is that energy's slope in the pressure, where 1 Å³ is 6.24 meV/GPa. It's the crystal's change of volume at a fixed number of sites. An atom's listed neighbours are only its nearest, and may leave out bonds that are over about a tenth longer. A charged defect's values depend on where its electrons go, and have the Fermi level tied to the valence band's top unless they name the conduction band. Where a strain splits either edge, dipoles and slopes take its mean, while the series takes the highest valence state and the lowest conduction one. Under biaxial strain the crystal is a film on the named plane with a free face, and under uniaxial stress a bar along the named direction with free sides, both by linear elasticity.", "notes": [], "host_crystal": {"space_group": "F-43m", "a_b_c_Å": {"HSE06": [5.701, 5.701, 5.701], "DD-r²SCAN": [5.664, 5.664, 5.664], "r²SCAN": [5.667, 5.667, 5.667]}, "volume_per_atom_Å3": {"HSE06": 23.16, "DD-r²SCAN": 22.71, "r²SCAN": 22.74}, "bulk_modulus_GPa": {"HSE06": 62, "DD-r²SCAN": 67, "r²SCAN": 65}, "elastic_constants_in_HSE06_GPa": {"C11": 87, "C12": 50, "C44": 40}, "band_gap_eV": {"HSE06": 2.34, "DD-r²SCAN": 2.82, "r²SCAN": 1.88}, "gap_under_pressure_meV_per_GPa": {"HSE06": 72.2, "DD-r²SCAN": 69.9, "r²SCAN": 65.7, "G₀W₀": 77.5}, "dipole_to_add_per_unit_charge_for_the_conduction_band_in_HSE06_eV": [4.5, 4.5, 4.5, 0.0, 0.0, 0.0]}, "states": [{"charge": -1, "net_spin_μB": 0, "structure_in_HSE06": {"point_group_within_0.04_Å": "-43m", "in_words": "One N has 4 Zn at 1.97 Å, and lies on a site of Se, which in the perfect crystal has 4 neighbours at a mean 2.47 Å. The host's other largest moves are Zn by 0.50 Å, Zn by 0.50 Å, Zn by 0.50 Å and Zn by 0.50 Å.", "nearest_atoms_Å": ["N 0.00 0.00 0.00", "Zn 1.14 1.14 -1.14", "Zn 1.14 -1.14 1.14", "Zn -1.14 1.14 1.14", "Zn -1.14 -1.14 -1.14"]}, "Bader_charges_and_volumes_in_HSE06": "N -1.49 e and 16.4 Å³; the perfect host's Se -0.86 e and 31.6 Å³; the perfect host's Zn +0.86 e and 14.7 Å³", "elastic_dipole_eV": {"HSE06": [-11.6, -11.6, -11.6, 0.0, 0.0, 0.0], "DD-r²SCAN": [-12.2, -12.2, -12.2, 0.0, 0.0, 0.0], "r²SCAN": [-12.0, -12.0, -12.0, 0.0, 0.0, 0.0]}, "relaxation_volume_Å3": {"HSE06": -30.0, "DD-r²SCAN": -29.2, "r²SCAN": -29.4}, "relaxation_volume_with_the_Fermi_level_at_the_conduction_band_Å3": {"HSE06": -41.6, "DD-r²SCAN": -40.4, "r²SCAN": -40.0}, "slopes_of_the_formation_energy": {"meV_per_%_of_biaxial_strain": {"(0 0 1)": {"HSE06": 99, "DD-r²SCAN": 100, "r²SCAN": 99}}, "meV_per_%_of_strain_under_uniaxial_stress": {"[1 1 0]": {"HSE06": 50, "DD-r²SCAN": 51, "r²SCAN": 50}}}}], "agreement_of_the_methods": "Each of the defect's volumes and slopes has 3 methods. Of the 4 that aren't close to zero, they agree on every sign, and their range is a median 2% of the largest size.", "series_in_HSE06": {"hydrostatic_pressure": {"volume_change_%": [-1.5, 0.0, 1.5], "pressure_GPa": [0.97, 0.0, -0.9], "band_gap_eV": [2.406, 2.338, 2.271], "charge_-1": {"change_in_formation_energy_meV": [-179, 0, 170], "mean_distance_from_N_to_its_4_nearest_Zn_Å": [1.961, 1.969, 1.976]}}, "biaxial_strain_on_(0 0 1)": {"strain_%": [-2.0, -1.0, 0.0, 1.0, 2.0], "stress_GPa": [-1.69, -0.82, 0.0, 0.77, 1.49], "volume_change_per_unit_strain": 0.85, "band_gap_eV": [2.35, 2.347, 2.338, 2.248, 2.16], "rise_of_the_valence_top_beyond_its_mean_slope_meV": [60, 28, 0, 51, 98], "what_spin–orbit_coupling_would_add_to_that_rise_meV": [1, 0, 0, -23, -39], "charge_-1": {"change_in_formation_energy_meV": [-263, -129, 0, 46, 94], "mean_distance_from_N_to_its_4_nearest_Zn_Å": [1.961, 1.965, 1.969, 1.973, 1.977]}}, "uniaxial_stress_along_[1 1 0]": {"strain_%": [-1.0, 0.0, 1.0], "stress_GPa": [-0.81, 0.0, 0.78], "volume_change_per_unit_strain": 0.43, "band_gap_eV": [2.311, 2.338, 2.292], "rise_of_the_valence_top_beyond_its_mean_slope_meV": [45, 0, 26], "what_spin–orbit_coupling_would_add_to_that_rise_meV": [-19, 0, -5], "charge_-1": {"change_in_formation_energy_meV": [-95, 0, 23], "mean_distance_from_N_to_its_4_nearest_Zn_Å": [1.967, 1.969, 1.971]}}}, "run_times": ["HSE06 relaxation and search for lower states of the perfect supercell, in the DFT code (256 atoms): 128 s on one H200.", "HSE06 relaxation and search for lower states, in the DFT code (256 atoms): 141 s on one H100.", "HSE06 relaxations and searches for lower states under strain of the perfect supercell, in the DFT code, 3 runs (256 atoms): 233 to 450 s each on one H200.", "HSE06 relaxations and searches for lower states under strain, in the DFT code (256 atoms): 1,037 s on one H100.", "DD-r²SCAN relaxation and search for lower states of the perfect supercell, in the DFT code (256 atoms): 177 s on one H200.", "DD-r²SCAN relaxation and search for lower states, in the DFT code (256 atoms): 203 s on one H100.", "r²SCAN relaxation and search for lower states of the perfect supercell, in the DFT code (256 atoms): 510 s on 32 vCPUs (Intel Xeon).", "r²SCAN relaxation and search for lower states, in the DFT code (256 atoms): 664 s on 32 vCPUs (AMD EPYC 9755)."]}